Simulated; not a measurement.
{"property": "local vibrational modes of a defect", "host": "β-Si₃N₄", "formula": "Si3N4", "defect": "Ti on a site of Si paired with an interstitial H", "symbol": "Ti_Si–H_i", "charge": "-2", "space_group_of_the_host": "P6_3/m", "series": ["Local modes of an interstitial H paired with another defect, in β-Si₃N₄", "Local modes of Ti_Si–H_i in β-Si₃N₄, by charge", "Local modes of Ti_Si–H_i(-2) across hosts"], "method": "Every value is calculated by DFT, and not measured, in the plane-wave PAW program VASP 6.6.1, and is in the meta-GGA r²SCAN unless it's under another method's name. The cell has 168 sites, on the lattice of r²SCAN in our DFT code, with one mean-value k-point, a cutoff of 500 eV and the PAW files H_GW, N_GW_new, Si and Ti_sv_GW. Its charge has a uniform background, and its forces no correction for that. Each run began with a rough one in PBEsol, from neutral atoms, whose mismatch in charge can set off a BRMIX warning there. The form and spin that it starts from were the lowest at this charge in HSE06, in a search of many sites, shapes and spins in our DFT code, on an earlier build, in which this charge is stable for some Fermi levels. That leaves out states whose carrier spreads into the host's bands. Such a search misses a lower form in about 4% of cases. r²SCAN relaxed that start, and moved the light atom (H#1) by ±0.02 Å along three axes. The other force constants began as the perfect supercell's in r²SCAN, with guessed springs for new bonds. Those that a local mode needs were then calculated, by further moves along it, until at least 95% of it lay along calculated moves. That analysis is by our own code. To compare methods, r²SCAN, the screened hybrid HSE06 and the GGAs PBEsol and RPBE were each set to relax the defect in a cell of 84 sites with one k-point, and to move it there along the highest of those modes, up to three (only the highest of a degenerate set), allowing for a small change in their shape. All keep that one lattice. Each method's own would change its values. There is no dispersion term, spin–orbit coupling, temperature or zero-point expansion of the lattice.", "lab_check": "For modes of H, r²SCAN passed a check against 43 measured lines, mostly stretches, in Si, Ge, III–V and II–VI compounds and oxides. Taking the anharmonic fundamental where one is given, it was 3.3% off on average and 12% at worst, and its changes between defects in one host were 15% off, with the right sign in all 61 that were over 3%. Ten of those stretches have only a harmonic value, which was 5% too high on average. With the same anharmonic shifts, HSE06 was about 4% off (mostly too high), PBEsol 6% (mostly too low) and RPBE 3%. Over both H and heavier atoms, 45 isotope shifts were 4.6% off. Most of the measured lines were read in abstracts, reviews and tables, and no mode in a gap of the host's bands was among them.", "known_error": "Most defects' modes in such crystals differ by under 3% between this cell and a smaller one. But among those for which the smaller was given up, as here, they differed by up to 15%, and no cell larger than this one was tried. Harder PAW files at 950 eV changed 115 defects' modes by 0.5% on average and 7% at most. Moving every atom changed three defects' by at most 0.2%. A mode near a band's edge can count as local in one cell and not in another, and one can be missed if it's weakly localised, above all in a gap, or if it lies mostly on a displaced neighbour. Under 1,000 cm⁻¹ HSE06's values, which come from its forces, are now and then rough. ", "definitions": "A local mode here lies outside the perfect crystal's phonon bands (over 1% above their top, or in a gap and 2.5% clear of them), and has at least 30% of its kinetic energy on the light atoms and their neighbours. The defect's other atoms may have modes of their own, which are given apart, and only where they were calculated and lie over 2% above the bands. The point group is that of the atoms within about 3 Å of the defect, to 0.05 Å. Modes that it makes degenerate are given as one, at their mean, since the cell's shape and its k-points can split them, and can lower the point group too. Wavenumbers are harmonic unless they're called anharmonic, and are for each element's commonest isotope. Whether a mode shows in infrared absorption or Raman scattering isn't calculated. A light atom's force constants and own wavenumbers are with every other atom held, along its three principal axes, and aren't lines of a spectrum. Its quartiles are those of the wavenumbers among which its kinetic energy along that axis is shared once all atoms move. Inside the host's bands these are rough, since they rest mostly on the perfect crystal's force constants, and are no sharp lines. A small v is a vacancy.", "notes": ["A smaller cell, of 84 sites, was tried first and given up. A light atom's bond came out 0.5% off the search's."], "structure_in_r²SCAN": {"shape": "One H lies between the sites, with 2 Si at 1.74 to 1.75 Å and 1 Ti at 1.78 Å. One Ti lies 0.32 Å from a 4-fold site of Si, with 1 H at 1.78 Å and 4 N at 1.92 to 2.08 Å. Those two atoms are 1.78 Å apart.", "point_group": "Cs", "atoms_Å": {"H#1": "0.000 0.000 0.000", "Si#2": "-0.780 0.702 1.393", "Si#3": "-0.780 0.701 -1.398", "Ti#4": "-0.363 -1.740 -0.002", "N#5": "-1.685 1.283 -0.003", "N#6": "-0.803 -0.923 1.755", "N#7": "-0.790 -0.924 -1.762", "Si#8": "-0.646 -1.965 -3.002", "N#9": "-1.608 1.280 2.914", "Si#10": "-0.650 -1.964 2.994"}, "largest_force_left_eV/Å": 0.007}, "electrons_in_r²SCAN": {"net_spin_μB": 1, "moments_in_the_atoms'_spheres_μB": {"Ti#4": 0.73}, "least_gap_within_one_spin_at_the_k_point_eV": 1.2, "energies_of_other_net_spins_above_it_unrelaxed_with_84_sites_and_one_k_point_eV": {"3 μB": 4.42}}, "top_of_the_host's_phonon_bands_in_r²SCAN": "1121 cm⁻¹, from the force constants of a perfect cell of 168 sites. Those lack the long-range field of the longest longitudinal optical waves, which may lie higher, or in a gap. Without that field a gap among the optical bands can also close, and a mode in it then isn't listed.", "local_modes": [{"r²SCAN_wavenumber_cm⁻¹": 1734, "degeneracy": 1, "lies": "55% above the host's phonon bands", "shares_of_its_kinetic_energy": {"H#1": 0.96, "N#5": 0.02}, "moves_for_a_longest_of_1": {"H#1": "-0.14 0.99 0.01"}, "changes_of_bonds_with_those_moves": {"H#1–Si#2": -0.47, "H#1–Si#3": -0.45, "H#1–Ti#4": 0.95, "H#1–N#5": -0.75, "H#1–N#6": 0.37, "H#1–N#7": 0.39}, "direction_of_H#1's_move": "89° from the c axis", "isotopes_in_r²SCAN": [{"change": "D in place of H at H#1", "no_value": "It then mixes with other modes, or no longer counts as local."}, {"change": "¹⁵N in place of ¹⁴N at N#5", "wavenumber_cm⁻¹": 1733, "shift_cm⁻¹": -1.1}], "by_method_with_84_sites_and_one_k_point_cm⁻¹": {"r²SCAN": 1749, "HSE06": 1747, "PBEsol": 1716, "RPBE": 1731}, "methods'_range_as_%_of_their_mean": 1.9}, {"r²SCAN_wavenumber_cm⁻¹": 1624, "degeneracy": 1, "lies": "45% above the host's phonon bands", "shares_of_its_kinetic_energy": {"H#1": 0.92, "N#6": 0.03, "N#7": 0.03}, "moves_for_a_longest_of_1": {"H#1": "0.02 0.02 -1.00"}, "changes_of_bonds_with_those_moves": {"H#1–Si#2": 0.8, "H#1–Si#3": -0.8, "H#1–N#6": 0.88, "H#1–N#7": -0.86}, "direction_of_H#1's_move": "1° from the c axis", "isotopes_in_r²SCAN": [{"change": "D in place of H at H#1", "no_value": "It then mixes with other modes, or no longer counts as local."}], "by_method_with_84_sites_and_one_k_point_cm⁻¹": {"r²SCAN": 1627, "HSE06": 1638, "PBEsol": 1569, "RPBE": 1562}, "methods'_range_as_%_of_their_mean": 4.8}, {"r²SCAN_wavenumber_cm⁻¹": 1448, "degeneracy": 1, "lies": "29% above the host's phonon bands", "shares_of_its_kinetic_energy": {"H#1": 0.94, "N#5": 0.03}, "moves_for_a_longest_of_1": {"H#1": "0.99 0.15 0.02"}, "changes_of_bonds_with_those_moves": {"H#1–Si#2": 0.37, "H#1–Si#3": 0.4, "H#1–Ti#4": 0.36, "H#1–N#5": 0.74, "H#1–N#6": 0.44, "H#1–N#7": 0.47}, "direction_of_H#1's_move": "89° from the c axis", "isotopes_in_r²SCAN": [{"change": "D in place of H at H#1", "no_value": "It then mixes with other modes, or no longer counts as local."}, {"change": "¹⁵N in place of ¹⁴N at N#5", "wavenumber_cm⁻¹": 1447, "shift_cm⁻¹": -1.3}], "by_method_with_84_sites_and_one_k_point_cm⁻¹": {"r²SCAN": 1449, "HSE06": 1441, "PBEsol": 1394, "RPBE": 1409}, "methods'_range_as_%_of_their_mean": 3.9}, {"r²SCAN_wavenumber_cm⁻¹": 1253, "degeneracy": 1, "lies": "12% above the host's phonon bands", "motion": "It's mostly a motion of other atoms, with under a tenth of its kinetic energy on H#1.", "shares_of_its_kinetic_energy": {"N#6": 0.38, "N#7": 0.36, "Si#10": 0.06, "Si#8": 0.06, "Si#2": 0.03, "Si#3": 0.03}, "moves_for_a_longest_of_1": {"H#1": "-0.64 -0.04 0.01", "Si#2": "0.00 0.19 -0.08", "Si#3": "-0.01 0.19 0.08", "N#5": "0.05 -0.03 0.00", "N#6": "0.03 -0.81 0.59", "N#7": "0.03 -0.79 -0.57", "Si#8": "-0.02 0.18 0.20", "N#9": "-0.01 0.00 0.08", "Si#10": "-0.03 0.18 -0.21"}, "changes_of_bonds_with_those_moves": {"H#1–Si#2": -0.26, "H#1–Si#3": -0.24, "H#1–Ti#4": -0.2, "H#1–N#5": -0.54, "H#1–N#6": 0.55, "H#1–N#7": 0.56}}, {"r²SCAN_wavenumber_cm⁻¹": 1207, "degeneracy": 1, "lies": "8% above the host's phonon bands", "motion": "It's mostly a motion of other atoms, with under a tenth of its kinetic energy on H#1.", "shares_of_its_kinetic_energy": {"N#7": 0.35, "N#6": 0.33, "Si#8": 0.06, "Si#10": 0.05, "H#1": 0.05, "Si#3": 0.04, "Si#2": 0.04}, "moves_for_a_longest_of_1": {"H#1": "0.01 0.00 1.00", "Si#2": "0.00 0.17 -0.03", "Si#3": "0.00 -0.17 -0.03", "N#6": "0.05 -0.58 0.41", "N#7": "-0.04 0.60 0.42", "Si#8": "0.02 -0.14 -0.16", "Si#10": "-0.02 0.13 -0.15"}, "changes_of_bonds_with_those_moves": {"H#1–Si#2": -0.75, "H#1–Si#3": 0.76, "H#1–N#6": -0.25, "H#1–N#7": 0.24}, "isotopes_in_r²SCAN": [{"change": "D in place of H at H#1", "no_value": "It then mixes with other modes, or no longer counts as local."}]}, {"r²SCAN_wavenumber_cm⁻¹": 794, "degeneracy": 1, "lies": "in the gap between the host's phonon bands, from 735 to 854 cm⁻¹", "motion": "It's mostly a motion of other atoms, with under a tenth of its kinetic energy on H#1.", "shares_of_its_kinetic_energy": {"N#5": 0.23, "Si#2": 0.1, "N#9": 0.1, "Si#3": 0.09, "N#6": 0.09, "N#7": 0.08, "Si#10": 0.04, "Si#8": 0.04}, "moves_for_a_longest_of_1": {"H#1": "0.00 -0.01 0.32", "Si#2": "0.07 -0.33 0.34", "Si#3": "-0.06 0.30 0.33", "Ti#4": "0.00 0.00 -0.10", "N#5": "0.01 0.00 -1.00", "N#6": "0.00 0.34 0.52", "N#7": "0.01 -0.32 0.49", "Si#8": "0.01 -0.13 -0.25", "N#9": "0.08 -0.07 -0.65", "Si#10": "-0.02 0.14 -0.27"}, "changes_of_bonds_with_those_moves": {"H#1–Si#2": -0.14, "H#1–Si#3": 0.15}, "isotopes_in_r²SCAN": [{"change": "¹⁵N in place of ¹⁴N at N#5", "wavenumber_cm⁻¹": 788, "shift_cm⁻¹": -6.2}]}, {"r²SCAN_wavenumber_cm⁻¹": 780, "degeneracy": 1, "lies": "in the gap between the host's phonon bands, from 735 to 854 cm⁻¹", "motion": "It's mostly a motion of other atoms, with under a tenth of its kinetic energy on H#1.", "shares_of_its_kinetic_energy": {"N#7": 0.13, "N#6": 0.12, "Si#3": 0.1, "Si#2": 0.1, "Si#8": 0.07, "Si#10": 0.07, "N#9": 0.05}, "moves_for_a_longest_of_1": {"H#1": "0.01 0.45 0.01", "Si#2": "-0.08 0.59 -0.08", "Si#3": "-0.09 0.60 0.09", "Ti#4": "-0.05 0.10 -0.01", "N#5": "-0.22 -0.11 -0.02", "N#6": "0.01 -0.61 -0.71", "N#7": "0.02 -0.65 0.76", "Si#8": "0.02 -0.25 -0.45", "N#9": "0.27 -0.09 -0.57", "Si#10": "0.02 -0.25 0.43"}, "changes_of_bonds_with_those_moves": {"H#1–Ti#4": 0.35, "H#1–N#5": -0.15, "H#1–N#6": -0.14, "H#1–N#7": -0.14}}], "light_atoms_in_r²SCAN": [{"atom": "H#1", "neighbours_Å": {"Si#2": 1.744, "Si#3": 1.747, "Ti#4": 1.777, "N#5": 2.118, "N#6": 2.14, "N#7": 2.141}, "principal_axes": [{"axis": "-0.12 0.99 0.01", "force_constant_eV/Å²": 10.8, "own_wavenumber_cm⁻¹": 1709, "quartiles_cm⁻¹": [1730, 1730, 1730]}, {"axis": "0.02 0.02 -1.00", "force_constant_eV/Å²": 9.32, "own_wavenumber_cm⁻¹": 1586, "quartiles_cm⁻¹": [1620, 1620, 1620]}, {"axis": "0.99 0.12 0.02", "force_constant_eV/Å²": 7.51, "own_wavenumber_cm⁻¹": 1423, "quartiles_cm⁻¹": [1450, 1450, 1450]}], "harmonic_zero_point_energy_saved_by_D_meV": 85}], "bonds_by_method_with_84_sites_and_one_k_point_Å": {"mean from H#1 to Si#2 and Si#3": {"r²SCAN": 1.745, "HSE06": 1.749, "PBEsol": 1.762, "RPBE": 1.756}}, "host_crystal": {"primitive_cell_Å": ["0.0000 0.0000 -2.9061", "3.8027 -6.5865 0.0000", "-7.6055 0.0000 0.0000"], "supercell_matrices": {"168 sites": [[0, 2, 1], [0, 1, -1], [-4, -1, 0]], "84 sites": [[2, 1, 0], [2, -1, -1], [-2, 0, -1]]}}, "run_times": ["r²SCAN relaxation, force constants and local modes, in VASP, in the small cell (85 atoms): 4,551 s on 16 vCPUs (Intel Xeon).", "r²SCAN relaxation, force constants and local modes, in VASP, in the main cell (169 atoms): 11,331 s on 32 vCPUs (AMD EPYC).", "r²SCAN relaxation and displacements, in VASP, in the small cell (85 atoms): 1,147 s on 16 vCPUs (AMD EPYC).", "HSE06 relaxation and displacements, in VASP, in the small cell (85 atoms): 4,499 s on 32 vCPUs (Intel Xeon).", "PBEsol relaxation and displacements, in VASP, in the small cell (85 atoms): 614 s on 16 vCPUs (AMD EPYC).", "RPBE relaxation and displacements, in VASP, in the small cell (85 atoms): 777 s on 16 vCPUs (AMD EPYC).", "r²SCAN single point at another spin, in VASP, in the small cell (85 atoms): 259 s on 16 vCPUs (AMD EPYC)."]}